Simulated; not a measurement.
{"property": "how strain changes a point defect's energies", "host": "zinc-blende GaAs", "formula": "GaAs", "defect": "Zn on a site of Ga paired with an interstitial H", "symbol": "Zn_Ga–H_i", "method": "Plane-wave PAW DFT, in a supercell of 256 sites with one k-point away from Γ, Gaussian smearing of 0.01 eV and no symmetry, at 0 K and without vibrations, dispersion or spin–orbit coupling. Each charge starts from its own lowest site, structure and spin, which a search of many sites, rebonded shapes and random moves had found in r²SCAN and HSE06, without strain and with an older build. HSE06 relaxed the atoms to 0.005 eV/Å without strain, and to 0.01 at each strain of the series. DD-r²SCAN and r²SCAN each moved the atoms again, without strain. Each method has its own lattice and elastic constants, and its cutoff's middle is 510 eV in HSE06, 570 eV in DD-r²SCAN and 570 eV in r²SCAN. DD-r²SCAN is a dielectric-dependent global hybrid on r²SCAN, whose 8.6% of exact exchange is the inverse of r²SCAN's optical permittivity. G₀W₀ gives only the slope of the host's gap, on r²SCAN's orbitals and lattice and among 6×6×6 k-points, and warned that its gap or screening isn't converged. Each relaxed cell was searched for lower electronic states. A strained one starts from the unstrained structure and magnetic order, so another form may come lower under strain. Dipoles come from the stress less the perfect supercell's, averaged over the defect's own symmetry.", "known_error": "Against measurements, and as a share of their mean size, HSE06 missed the volumes of 12 dopants in Si, Ge, GaAs and diamond by 20% on average, the pressure shifts of 16 levels in Si, Ge, GaAs and InP by 19%, and the traceless dipoles of 6 defects in Si and diamond by 26%, with every clear sign right. Most of those levels' shifts are largely the band's own. No other host was checked, and so no oxide or nitride.", "definitions": "Strain and stress are positive in tension. The conventional cell's a lies along x and its b in the plane of x and y, and tensors are listed as xx, yy, zz, yz, xz and xy. The elastic dipole is minus the formation energy's slope in the strain, with the atoms' chemical potentials fixed. The relaxation volume is that energy's slope in the pressure, where 1 Å³ is 6.24 meV/GPa. It's the crystal's change of volume at a fixed number of sites. An atom's listed neighbours are only its nearest, and may leave out bonds that are over about a tenth longer. Under biaxial strain the crystal is a film on the named plane with a free face, and under uniaxial stress a bar along the named direction with free sides, both by linear elasticity. Slopes are for the printed orientation under each equivalent plane or direction. The series takes at each sign the one that lowers the energy most, as if the defect could turn.", "notes": ["At a biaxial strain of -2% in HSE06, the charge 0 may have changed its form, as an atom moved 0.33 Å."], "host_crystal": {"space_group": "F-43m", "a_b_c_Å": {"HSE06": [5.683, 5.683, 5.683], "DD-r²SCAN": [5.658, 5.658, 5.658], "r²SCAN": [5.668, 5.668, 5.668]}, "volume_per_atom_Å3": {"HSE06": 22.95, "DD-r²SCAN": 22.64, "r²SCAN": 22.76}, "bulk_modulus_GPa": {"HSE06": 72, "DD-r²SCAN": 75, "r²SCAN": 72}, "elastic_constants_in_HSE06_GPa": {"C11": 117, "C12": 50, "C44": 60}, "band_gap_eV": {"HSE06": 1.29, "DD-r²SCAN": 1.4, "r²SCAN": 0.96}, "gap_under_pressure_meV_per_GPa": {"HSE06": 118.0, "DD-r²SCAN": 113.3, "r²SCAN": 110.7, "G₀W₀": 123.9}}, "states": [{"charge": 0, "net_spin_μB": 0, "structure_in_HSE06": {"point_group_within_0.04_Å": "3m", "in_words": "One Zn has 1 H at 1.90 Å and 3 As at 2.40 Å, and lies 0.58 Å from a site of Ga, which in the perfect crystal has 4 neighbours at a mean 2.46 Å. One H lies between the sites, with 1 As at 1.51 Å and 1 Zn at 1.90 Å. The host's other largest moves are As by 0.37 Å.", "nearest_atoms_Å": ["Zn -0.55 0.55 -0.55", "H 0.55 -0.55 0.55", "As 1.42 -1.42 1.42", "As 1.24 1.68 -1.68", "As -1.68 1.68 1.24", "As -1.68 -1.24 -1.68"]}, "Bader_charges_and_volumes_in_HSE06": "Zn +0.60 e and 16.1 Å³; H -0.29 e and 7.4 Å³; the perfect host's As -0.81 e and 29.4 Å³; the perfect host's Ga +0.81 e and 16.5 Å³", "elastic_dipole_eV": {"HSE06": [4.7, 4.7, 4.7, -0.7, 0.7, -0.7], "DD-r²SCAN": [4.6, 4.6, 4.6, -0.6, 0.6, -0.6], "r²SCAN": [4.3, 4.3, 4.3, -0.6, 0.6, -0.6]}, "relaxation_volume_Å3": {"HSE06": 10.5, "DD-r²SCAN": 9.7, "r²SCAN": 9.6}, "slopes_of_the_formation_energy": {"meV_per_%_of_biaxial_strain": {"(0 0 1), (0 1 0), (1 0 0)": {"HSE06": -54, "DD-r²SCAN": -52, "r²SCAN": -50}}, "meV_per_%_of_strain_under_uniaxial_stress": {"[1 1 0], [1 0 -1], [0 1 1]": {"HSE06": -20, "DD-r²SCAN": -19, "r²SCAN": -18}, "[1 -1 0], [0 1 -1], [1 0 1]": {"HSE06": -33, "DD-r²SCAN": -32, "r²SCAN": -31}}}}], "agreement_of_the_methods": "Each of the defect's volumes and slopes has 3 methods. Of the 4 that aren't close to zero, they agree on every sign, and their range is a median 8% of the largest size.", "series_in_HSE06": {"hydrostatic_pressure": {"volume_change_%": [-1.5, 0.0, 1.5], "pressure_GPa": [1.12, 0.0, -1.04], "band_gap_eV": [1.413, 1.285, 1.158], "charge_0": {"change_in_formation_energy_meV": [71, 0, -70], "mean_distance_from_Zn_to_its_1_nearest_H_Å": [1.884, 1.9, 1.917], "mean_distance_from_H_to_its_1_nearest_As_Å": [1.509, 1.512, 1.515]}}, "biaxial_strain_on_(0 0 1)_unless_another_is_named": {"strain_%": [-2.0, -1.0, 0.0, 1.0, 2.0], "stress_GPa": [-2.67, -1.29, 0.0, 1.2, 2.32], "volume_change_per_unit_strain": 1.15, "band_gap_eV": [1.393, 1.343, 1.285, 1.115, 0.947], "charge_0": {"change_in_formation_energy_meV": [89, 49, 0, -57, -120], "mean_distance_from_Zn_to_its_1_nearest_H_Å": [1.888, 1.89, 1.9, 1.919, 1.939], "mean_distance_from_H_to_its_1_nearest_As_Å": [1.514, 1.512, 1.512, 1.514, 1.517]}}, "uniaxial_stress_along_[1 1 0]_unless_another_is_named": {"strain_%": [-1.0, 0.0, 1.0], "stress_GPa": [-1.25, 0.0, 1.19], "volume_change_per_unit_strain": 0.56, "band_gap_eV": [1.271, 1.285, 1.201], "charge_0": {"direction": ["[1 1 0]", null, "[1 -1 0]"], "change_in_formation_energy_meV": [20, 0, -37], "mean_distance_from_Zn_to_its_1_nearest_H_Å": [1.901, 1.9, 1.919], "mean_distance_from_H_to_its_1_nearest_As_Å": [1.512, 1.512, 1.514]}}}, "run_times": ["HSE06 relaxation and search for lower states of the perfect supercell, in the DFT code (256 atoms): 126 s on one H200.", "HSE06 relaxation and search for lower states, in the DFT code (257 atoms): 148 s on one H100.", "HSE06 relaxations and searches for lower states under strain of the perfect supercell, in the DFT code (256 atoms): 252 s on one H100.", "HSE06 relaxations and searches for lower states under strain of the perfect supercell, in the DFT code, 3 runs (256 atoms): 242 to 459 s each on one H200.", "HSE06 relaxations and searches for lower states under strain, in the DFT code (257 atoms): 1,098 s on one H100.", "DD-r²SCAN relaxation and search for lower states of the perfect supercell, in the DFT code (256 atoms): 180 s on one H100.", "DD-r²SCAN relaxation and search for lower states, in the DFT code (257 atoms): 198 s on one H100.", "r²SCAN relaxation and search for lower states of the perfect supercell, in the DFT code (256 atoms): 332 s on 32 vCPUs (AMD EPYC).", "r²SCAN relaxation and search for lower states, in the DFT code (257 atoms): 914 s on 32 vCPUs (AMD EPYC 9755)."]}